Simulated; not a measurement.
{"film": "amorphous In–Ga–Zn oxide (In:Ga:Zn = 2:1:2)", "defect": "one added Cl", "series": "Added Cl atoms in amorphous In–Ga–Zn oxide (In:Ga:Zn = 2:1:2), from site to site", "method": "Plane-wave PAW DFT in our DFT code, at the one k-point (¼, ¼, ¼) and at the film's own fixed lattice. r²SCAN found the structures, with the middle of a smooth cutoff at 330 eV in the searches and then at 540 eV. HSE06, DD-PBE0 and HISS are single points at those structures, at 510 eV. DD-PBE0 has 1/ε∞ = 0.265 of exact exchange, by the film's calculated ε∞, and HISS is a double range-separated hybrid. An even number of electrons was relaxed without spin, and then tested for a lower magnetic state in r²SCAN, but not in the hybrids. \"HSE06, relaxed\" is no single point, but has each structure converged again in HSE06. At each charge DFT relaxed starting structures about the site. Where a first round of those gave a form of the wanted sort, with an even number of electrons, a learned potential proposed more. The lowest form of that sort was taken, which needn't be the lowest in the cell. Where hops were searched, it then settled, step by step, into any lower minimum that it reaches with its charge kept, either over less than 0.2 eV or, if that minimum is no hop away, by a way no higher than its lowest hop. The film wasn't annealed about it. Only the ion Cl⁻ was searched, between the film's atoms or in the place of an O that it pushes out. The first starts lay within about 3.5 Å of the chosen O, and were followed wherever they relaxed to. A hop moves the defect by over 1.5 Å, or changes which anions are bonded to each other. It keeps its charge all the way, and in r²SCAN has a barrier back of at least 0.15 eV. Ways on which the charge leaves for a band weren't aimed at, and don't count. A move of under 2.5 Å counts only if the ion both loses a metal and gains one. Changing places with an O was hardly searched. A hop may only cross the void that it's in, and leaving that can take several times as much, so the lowest doesn't show how mobile it is. A hop's barrier is r²SCAN's highest saddle over the start, with no zero-point energy or correction for images. Where it has several, those within 0.1 eV of that one were tested too, and some lower ones, as where its prefactor is large. Its rate adds the waiting time over any of them that lengthens the wait by a quarter or more in some method. An untested one may still be the slowest. A rate is along that one way, and counts no time in any minimum but the start. A hop's end may fall further. A single hop may be undone, so these aren't the activation energies of diffusion. Climbing-image nudged elastic bands (NEBs) ran towards the likeliest neighbouring minima. A saddle was sought at each hump, and any that converged was relaxed down both sides, until saddles, or NEBs with no hump, joined the two ends, or a few rounds had run. The lowest hops found are given, with each sort of end in turn. Rates are from harmonic transition-state theory with quantum modes and no thermal expansion, times Skodje and Truhlar's tunnelling factor for a parabolic barrier. A prefactor is one saddle's rate divided by exp(−barrier/kT), so it includes the zero-point energy, which the barrier leaves out. Every method's rate has r²SCAN's prefactor, in which any other mode within 15 cm⁻¹ of zero counts as 15. The modes are the whole cell's, at the lower cutoff. Structures and charges are r²SCAN's. A way that was still unjoined after a few rounds of NEBs was dropped, unless those put it under every joined hop, in which case more were run. In, Ga and Zn count as bonded to O, F or N within 2.65, 2.35 and 2.5 Å, and to Cl within 0.35 more. Two anions are bonded within 2.1 Å, or 2.3 with Cl. A metal's count of O leaves out an added O₂. Its bond to O is broken or made if it passes that length by 0.15 Å on both sides.", "film's_making": "The film is modelled by 7 cubic, periodic and stoichiometric cells of 161 atoms, with no surface and no hydrogen of their own. A learned potential cooled each from a melt, at 10 K/ps from 1,900 to 700 K, at no pressure. 1 more of this film's cells was dropped for beginning to crystallise. r²SCAN relaxed the cells to zero pressure, though a cube keeps a shear stress of about 1 GPa, and aged them: it put a vacancy (neutral, and +2) or a proton at each O, or a hydride beside each metal atom, relaxed, undid that and relaxed again, and kept any form that was over 0.04 eV lower with no O–O or metal–metal bond. A wider search can still find lower ones. A sputtered or ALD film isn't made so, and its structure may differ.", "known_errors": "At 14 sites of seven such defects in two compositions, r²SCAN's search was repeated with about twice the starts and paths. Two, of F and Cl in an O's place, found lower starts and hadn't ended. Of the others' 14 lowest barriers, eight stayed within 0.05 eV, and six fell, by 3 to 23%, so a lower hop is often missed. Converged again in cells four times as large, in r²SCAN at the lower cutoff, 13 barriers moved by 0.06 eV (root mean square; 4% of their mean), and one of them by about 20%. Another, which moves 26 atoms, didn't converge there. At the same structures, 94 r²SCAN barriers, none of them O₂'s, differed in VASP by 0.05 eV (root mean square; 4% of their mean), and the oxide ion's by 9%. Against the RPA at the same structures, 131 barriers of F, Cl, N₂ and the oxide ion differed by 8% in r²SCAN, 4% in HSE06, 5% in DD-PBE0 and 14% in HISS (root mean squares, over their mean of 1.3 eV). These defects' prefactors weren't tested, and nor was the harmonic approximation.", "lab_check": "We know of no measured barrier or rate that is surely this defect's, so these values are unchecked.", "cell": {"atoms": "In28 Ga14 Zn28 O91", "side_Å": 12.71, "film's_density_g/cm³": 6.03}, "site": "cell 2, site 93, an O that was chosen at random, apart from its cell's others", "charges": [{"charge": "−1", "start": {"it_is": "a chloride ion", "its_anions": [{"atom": "Cl", "its_metals_(and_how_many_O_each_has)": "Zn at 2.26 Å (3 O), Ga at 2.37 Å (5 O)", "Bader_charge_e": -0.64}]}, "search": "21 relaxations at neighbouring places, 35 NEBs and 17 saddles, some of which may be the same", "hops": [{"hop": "Cl moves to another place", "its_move_Å": 4.62, "its_metals": {"kept": "none", "lost": "GaZn", "gained": "Zn2"}, "saddles_on_the_way": 2, "film's_change": {"furthest_move": "Cl by 4.62 Å", "move_over_0.5_Å": "1 Cl, 11 O, 3 Zn and 1 In", "bonds_broken": "4 In–O and 3 Zn–O", "bonds_made": "2 In–O, 3 Ga–O and 4 Zn–O"}, "saddle": {"its_unstable_mode_moves_most": "O", "its_anions": [{"atom": "Cl", "its_metals_(and_how_many_O_each_has)": "Zn at 2.48 Å (4 O), Zn at 2.49 Å (4 O), Zn at 2.60 Å (4 O)", "Bader_charge_e": -0.69}], "moving_O's_metals": "Zn at 1.93 Å (4 O), In at 1.95 Å (5 O), In at 2.07 Å (5 O)", "atoms_within_3.5_Å_of_the_moving_O_xyz": "O 0.00 0.00 0.00; Zn -1.80 -0.39 -0.59; In 1.51 1.13 -0.51; In 0.36 -0.84 1.85; O -1.51 -1.61 1.16; Ga 0.67 -2.12 -1.51; O 1.91 -0.80 -1.79; O -1.17 -1.77 -1.85; O 2.43 -0.84 1.42; Cl -2.44 1.13 1.26; O 1.02 2.85 0.67; O 0.88 0.93 2.96; O 1.15 2.01 -2.42; O 1.27 -3.16 -0.03; Ga 0.27 2.56 2.30", "imaginary_wavenumber_cm⁻¹": 80}, "end": {"it_is": "a chloride ion", "its_anions": [{"atom": "Cl", "its_metals_(and_how_many_O_each_has)": "Zn at 2.34 Å (4 O), Zn at 2.35 Å (4 O)", "Bader_charge_e": -0.67}]}, "end_over_the_start_eV": {"r²SCAN": 0.71, "HSE06": 0.7, "DD-PBE0": 0.72, "HISS": 0.92, "HSE06, relaxed": 0.7}, "barrier_eV": {"r²SCAN": 1.21, "HSE06": 1.21, "DD-PBE0": 1.22, "HISS": 1.37, "HSE06, relaxed": 1.22}, "barrier's_range_across_methods": {"eV": 0.17, "percent_of_their_mean": 13}, "zero-point_change_eV": -0.02, "rates": {"100 °C": {"prefactor_THz": 6.2, "log10_of_the_rate_per_second": {"r²SCAN": -3.5, "HSE06": -3.5, "DD-PBE0": -3.7, "HISS": -5.8, "HSE06, relaxed": -3.7}, "range_in_decades": 2.3}, "250 °C": {"prefactor_THz": 6.1, "log10_of_the_rate_per_second": {"r²SCAN": 1.1, "HSE06": 1.2, "DD-PBE0": 1.0, "HISS": -0.5, "HSE06, relaxed": 1.0}, "range_in_decades": 1.6}, "400 °C": {"prefactor_THz": 6.0, "log10_of_the_rate_per_second": {"r²SCAN": 3.7, "HSE06": 3.8, "DD-PBE0": 3.6, "HISS": 2.5, "HSE06, relaxed": 3.7}, "range_in_decades": 1.3}}, "notes": ["Much of the cell rearranges on the way, so its barrier and prefactor may depend strongly on the cell's size."]}, {"hop": "Cl moves to another place", "its_move_Å": 3.96, "its_metals": {"kept": "none", "lost": "GaZn", "gained": "InZn3"}, "saddles_on_the_way": 1, "film's_change": {"furthest_move": "Cl by 3.96 Å", "move_over_0.5_Å": "1 Cl, 8 O, 1 Zn and 1 In", "bonds_broken": "3 In–O and 1 Zn–O", "bonds_made": "2 In–O and 3 Zn–O"}, "saddle": {"its_unstable_mode_moves_most": "Cl", "its_anions": [{"atom": "Cl", "its_metals_(and_how_many_O_each_has)": "Zn at 2.27 Å (4 O), Zn at 2.38 Å (4 O), Zn at 2.59 Å (4 O), In at 2.80 Å (5 O)", "Bader_charge_e": -0.65}], "atoms_within_3.5_Å_of_the_moving_Cl_xyz": "Cl 0.00 0.00 0.00; Zn -2.24 0.21 -0.31; Zn 0.24 0.46 -2.33; O 0.94 -1.72 1.54; O -1.16 1.71 -1.44; Zn -0.67 -2.46 0.41; In 2.48 -1.27 0.23; O 2.22 -0.36 -1.77; O 2.50 0.48 1.45; O -2.52 -1.64 0.47; Ga 1.32 -0.09 2.76; Zn 2.44 2.27 0.76; O -2.98 1.09 1.31; O -0.64 -1.06 -3.21", "imaginary_wavenumber_cm⁻¹": 81}, "end": {"it_is": "a chloride ion", "its_anions": [{"atom": "Cl", "its_metals_(and_how_many_O_each_has)": "Zn at 2.25 Å (3 O), Zn at 2.58 Å (4 O), In at 2.80 Å (5 O), Zn at 2.80 Å (4 O)", "Bader_charge_e": -0.67}]}, "end_over_the_start_eV": {"r²SCAN": 0.62, "HSE06": 0.68, "DD-PBE0": 0.7, "HISS": 0.87, "HSE06, relaxed": 0.69}, "barrier_eV": {"r²SCAN": 1.67, "HSE06": 1.69, "DD-PBE0": 1.71, "HISS": 1.9, "HSE06, relaxed": 1.7}, "barrier's_range_across_methods": {"eV": 0.23, "percent_of_their_mean": 13}, "zero-point_change_eV": -0.04, "rates": {"100 °C": {"prefactor_THz": 100.0, "log10_of_the_rate_per_second": {"r²SCAN": -8.6, "HSE06": -8.8, "DD-PBE0": -9.1, "HISS": -11.6, "HSE06, relaxed": -8.9}, "range_in_decades": 3.1}, "250 °C": {"prefactor_THz": 95.0, "log10_of_the_rate_per_second": {"r²SCAN": -2.1, "HSE06": -2.3, "DD-PBE0": -2.5, "HISS": -4.3, "HSE06, relaxed": -2.4}, "range_in_decades": 2.2}, "400 °C": {"prefactor_THz": 93.0, "log10_of_the_rate_per_second": {"r²SCAN": 1.5, "HSE06": 1.3, "DD-PBE0": 1.1, "HISS": -0.2, "HSE06, relaxed": 1.3}, "range_in_decades": 1.7}}}], "barriers_of_the_other_hops_that_were_found,_in_r²SCAN_at_the_lower_cutoff_eV": [2.35, 2.92], "notes": ["r²SCAN's search also met a minimum 0.37 eV under the start, with the defect 5.3 Å away and 10 of the atoms moved by over 0.5 Å."]}], "note_on_the_runs": "A run of rough relaxations has up to four, with the time of all and the steps of the longest.", "run_times": ["rough r²SCAN relaxations of a search, in our DFT code, 6 runs (162 atoms): 122 to 1,455 s each on 4 vCPUs (AMD EPYC, AMD EPYC 9755, Intel Xeon).", "rough r²SCAN bands, with their saddles and descents, in our DFT code, 35 runs (162 atoms): 290 to 6,433 s each on 4 vCPUs (AMD EPYC, AMD EPYC 9755, Intel Xeon).", "r²SCAN saddle search and single point, in our DFT code, 2 runs (162 atoms): 264 to 308 s each on 8 vCPUs (AMD EPYC, AMD EPYC 9755).", "single points in HSE06, DD-PBE0, HISS, with the search for lower states, in our DFT code, 4 runs (162 atoms): 38 to 39 s each on one H100.", "HSE06 saddle search and single point, in our DFT code, 2 runs (162 atoms): 28 to 30 s each on one H100.", "r²SCAN relaxation and single point, in our DFT code, 2 runs (162 atoms): 147 to 283 s each on 8 vCPUs (AMD EPYC).", "HSE06 relaxation and single point, in our DFT code, 2 runs (162 atoms): 21 to 22 s each on one H100.", "the whole cell's rough r²SCAN force constants, by finite differences, in our DFT code, 3 runs (162 atoms): 155 to 162 s each on one H100."]}